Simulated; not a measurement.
{"formula": "Na2RaP2", "space_group": "I4/mmm", "property": "Bader charges", "method": {"name": "r²SCAN+rVV10, with Bader's analysis of the density", "program": "our DFT code", "known_error": "In our tests on over 100 crystals, our DFT code's and VASP's mean charges of an element differed by 0.01 e in the median, and by about 0.3 e at most, in perchlorates, where our DFT code's match a calculation with all the electrons."}, "notes": ["A Bader charge is not an oxidation state: in a salt it's usually smaller, and in an alloy it also counts how the atoms share the space.", "Our own script averages the atoms' charges, and gives any maximum of the density on a bond between two like atoms of a non-metal or metalloid to those atoms.", "The values leave out spin–orbit coupling.", "The remaining notes are on the crystal's structure and ground state.", "Nearly all the compounds of Ra from which the hull is built are copies of like elements' compounds, so a missing competing phase is likelier than usual."], "caution": "The crystal's structure or ground state is in some doubt; see the notes after the results.", "values": {"mean_charges_e": {"Na": 0.78, "Ra": 1.33, "P": -1.44}, "mean_basin_volumes_Å3": {"Na": 9.9, "Ra": 33.0, "P": 36.9}}, "structure": {"cell": {"a": 4.678, "c": 11.582}, "sites": [["Na", "4d", 0, 0.5, 0.25], ["Ra", "2a", 0, 0, 0], ["P", "4e", 0, 0, 0.4009]], "relaxed_in": "r²SCAN+rVV10", "starting_structure": "a guess, made by putting other elements into another crystal's structure, with its cell estimated from like compounds, by learned potentials and a fit to DFT's volumes"}, "ground_state": {"method": "r²SCAN+rVV10", "program": "our DFT code", "energy_above_hull_meV_per_atom": 18, "magnetic_order": "none"}, "notes_on_the_results": {"notes": ["The remaining notes are on the crystal's structure and ground state.", "At its size, the gap in r²SCAN+rVV10 is typically 20 to 40% too narrow, by our tests, and can be under half the real one."]}, "run_times": {"this_property": ["Our DFT code, r²SCAN+rVV10 single point with Bader charges (5 atoms, 288 k-points): 15 s on 4 vCPUs (Intel Xeon)."]}}